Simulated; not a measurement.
{"series": "Adsorption of AcOH on F-ended (0001) faces of semiconductors", "what_changes": "the compound", "about": "These values are gathered from the members' own records, and the series may have further members that aren't given here. A pair of members is compared in the methods that have both. The methods disagree on it if two put it in opposite orders, each by more than any stated margin, and it's otherwise too close to tell if one is within that margin. Signs are counted likewise. A percentage is null where the mean size is within the margin. Agreement between methods doesn't show that they're right.", "quantities": [{"quantity": "adsorption energy, in eV", "methods_and_checks": ["Plane-wave PAW DFT, with one adsorbate in a periodic slab's cell. A learned potential proposed the poses, r²SCAN+rVV10 relaxed the best, and the other functionals took its lowest structure, which they relaxed again on metals and left as it was elsewhere, so another form may be lower in them. Each value is for the lowest structure found in which the adsorbate stays whole, counted from the clean slab and the free adsorbate, and is negative for binding. A member that reacted in every start, or in effect in its lowest structure, is missing. Reactions weren't searched for and no barrier was calculated, so a member with no remark on a lower product may be only metastable too. Members can also differ in their cell, as each one's coverage shows, and unlike surfaces in their slab's thickness and in how fully they're ended."], "members": [{"member": "AlN(0001), with three F for every four top Al atoms", "note": "1.0 per nm²; O bonded to the surface's Al at 1.87 Å, hydrogen-bonded, with 5 Al–F bonds of the slab opened; its class is unchecked against measurements", "r²SCAN+rVV10": -3.15, "rev-vdW-DF2": -2.7, "RPBE-D3": -2.59, "HSE06-D3": -3.06, "ωB97M-V": -2.95}, {"member": "GaN(0001), with three F for every four top Ga atoms", "note": "1.0 per nm²; O bonded to the surface's Ga at 1.97 Å, hydrogen-bonded, with 6 Ga–F bonds of the slab opened; its class is unchecked against measurements", "r²SCAN+rVV10": -2.29, "rev-vdW-DF2": -1.89, "RPBE-D3": -1.76, "HSE06-D3": -2.27, "ωB97M-V": -2.19}, {"member": "fluorinated wurtzite ZnO(0001), with 5.6 bridging F per nm²", "note": "0.9 per nm²; O bonded to the surface's Zn at 2.27 Å, hydrogen-bonded; the search also met a lower product of a reaction, at -1.81 eV in r²SCAN+rVV10; its class is unchecked against measurements", "r²SCAN+rVV10": -1.6, "rev-vdW-DF2": -1.39, "RPBE-D3": -1.28, "HSE06-D3": -1.48, "ωB97M-V": -1.54}], "agreement": {"margin": 0.05, "all methods": {"on_each_member's_sign": {"agree": 3, "disagree": 0}, "on_each_pair's_order": {"agree": 3, "disagree": 0}}, "rev-vdW-DF2 against r²SCAN+rVV10": {"on_each_member's_sign": {"agree": 3, "disagree": 0}, "on_each_pair's_order": {"agree": 3, "disagree": 0}, "mean_difference": 0.353, "mean_absolute_difference_as_percent_of_the_mean_size": 15.1, "mean_absolute_difference_in_changes_between_members_as_percent_of_their_mean_size": 15.5}, "RPBE-D3 against r²SCAN+rVV10": {"on_each_member's_sign": {"agree": 3, "disagree": 0}, "on_each_pair's_order": {"agree": 3, "disagree": 0}, "mean_difference": 0.47, "mean_absolute_difference_as_percent_of_the_mean_size": 20.0, "mean_absolute_difference_in_changes_between_members_as_percent_of_their_mean_size": 15.5}, "HSE06-D3 against r²SCAN+rVV10": {"on_each_member's_sign": {"agree": 3, "disagree": 0}, "on_each_pair's_order": {"agree": 3, "disagree": 0}, "mean_difference": 0.0767, "mean_absolute_difference_as_percent_of_the_mean_size": 3.3, "mean_absolute_difference_in_changes_between_members_as_percent_of_their_mean_size": 6.5}, "ωB97M-V against r²SCAN+rVV10": {"on_each_member's_sign": {"agree": 3, "disagree": 0}, "on_each_pair's_order": {"agree": 3, "disagree": 0}, "mean_difference": 0.12, "mean_absolute_difference_as_percent_of_the_mean_size": 5.1, "mean_absolute_difference_in_changes_between_members_as_percent_of_their_mean_size": 9.0}}}]}